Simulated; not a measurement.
{"formula": "Al2Se3", "space_group": "Imm2", "property": "Bader charges", "method": {"name": "r²SCAN+rVV10, with Bader's analysis of the density", "program": "our DFT code", "known_error": "In our tests on over 100 crystals, our DFT code's and VASP's mean charges of an element differed by 0.01 e in the median, and by about 0.3 e at most, in perchlorates, where our DFT code's match a calculation with all the electrons."}, "notes": ["Sites are numbered by element in the order of the structure's list, and are given only where an element's atoms differ by 0.05 e or more.", "A Bader charge is not an oxidation state: in a salt it's usually smaller, and in an alloy it also counts how the atoms share the space.", "Our own script averages the atoms' charges, and gives any maximum of the density on a bond between two like atoms of a non-metal or metalloid to those atoms.", "The remaining notes are on the crystal's structure and ground state.", "The gap in r²SCAN+rVV10 is typically 20 to 30% too narrow, by our tests."], "caution": "The crystal's structure or ground state is in some doubt; see the notes after the results.", "structure": {"cell": {"a": 3.834, "b": 11.582, "c": 5.579}, "sites": [["Al", "4d", 0, 0.1594, 0], ["Se", "2a", 0, 0, 0.25], ["Se", "4d", 0, 0.337, 0.2312]], "relaxed_in": "r²SCAN+rVV10", "starting_structure": "a guess, made by putting other elements into another crystal's structure, and relaxing or resizing it with learned potentials"}, "values": {"mean_charges_e": {"Al": 2.22, "Se": -1.48}, "charges_of_unlike_sites_e": {"Se1": -1.43, "Se2": -1.51}, "mean_basin_volumes_Å3": {"Al": 6.3, "Se": 37.1}}, "ground_state": {"method": "r²SCAN+rVV10", "program": "our DFT code", "energy_above_hull_meV_per_atom": 9, "magnetic_order": "none"}, "notes_on_the_results": {"notes": ["The remaining notes are on the crystal's structure and ground state.", "The crystal lies 9 meV per atom above another structure of this formula, one built by analogy with a form of GaCrSe₃, in space group Pnma."]}, "run_times": {"this_property": ["Our DFT code, r²SCAN+rVV10 single point with Bader charges (5 atoms, 320 k-points): 22 s on 4 vCPUs (Intel Xeon)."]}}